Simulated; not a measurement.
{"property": "migration barrier, by several methods", "host": "AlAs", "host_structure": "zinc-blende", "defect": "interstitial Fe", "charge": 1, "unpaired_electrons": 3, "definition": "The highest point of the lowest path that was found on which the guest can travel without end in at least one direction, counted from the defect's lowest form (a form is a relaxed local minimum), at a fixed charge and spin. As for diffusion in equilibrium, the path needn't pass through that form, though a guest that starts there has to get out of it first. The guest may take a host atom's site while that atom stays beside it (within 3.3 Å for the lowest form, unless the path has a lower one, and about 4.7 Å on the way, or 0.3 Å more in the larger cell). It leaves out the energy to form the defect, and any trapping at others. That path is r²SCAN's, for travel in all three dimensions. A rough first look in r²SCAN tried the charges +3, +2, +1 and 0. This one was taken as the lowest of those over part of the gap. It needn't be the stable one at a given Fermi level.", "in_every_method": "The structures are r²SCAN's, in fixed supercells on the host's r²SCAN lattice, and the other methods' values are at those. A method shares the doubts of those that it builds on. There is no zero-point, thermal or spin–orbit term, and the two functionals have no added dispersion term. The number of unpaired electrons is held. A charged cell has a uniform background, and no correction, which would nearly cancel in a barrier.", "check_against_measurements": "The measured barriers were of guests and vacancies, mostly in silicon, all under 2.1 eV, and none of a halogen. RPA+ and CCSD(T) came no nearer than r²SCAN. The search can miss a lower form or path, which no later method would mend, and a measured barrier can include trapping or be along a harder direction.", "methods": [{"method": "r²SCAN", "program": "dft", "how": "Plane-wave PAW DFT, on the host's r²SCAN lattice, with the supercell fixed and all atoms free. Forms were relaxed from many starts and joined by climbing-image elastic bands, in r²SCAN at 420 eV, in 64 sites with 2×2×2 k-points. The search then went on from its low forms and hops in 216 sites with one mean-value k-point. In all it took 77 relaxations and 23 bands in r²SCAN. r²SCAN's barrier is from single points on the deciding structures, at 520 eV with 2×2×2 k-points. Those runs were made earlier, and aren't among the times below.", "known_error": "It missed 20 measured barriers in covalent semiconductors by 0.11 eV on average (at worst 0.75 too low).", "barrier_eV": 0.59}, {"method": "HSE06", "program": "dft", "how": "r²SCAN's value, plus the change from r²SCAN to HSE06 in self-consistent single points, in 64 sites at 520 eV with 2×2×2 k-points.", "known_error": "It missed 20 measured barriers in covalent semiconductors by 0.14 eV on average (at worst 0.76 too low).", "barrier_eV": 0.63}, {"method": "RPA+ on r²SCAN's orbitals", "program": "dft", "how": "r²SCAN's value, plus the change from r²SCAN to exact exchange with random-phase correlation and a local short-range correction, evaluated once on r²SCAN's orbitals. That is for the whole cell of 64 sites at 500 eV, without the cores' correlation, at the one k-point (½, ½, 0).", "known_error": "It missed 19 measured barriers in covalent semiconductors by 0.11 eV on average (at worst 0.78 too low). Another k-point moved its change by up to 0.24 eV in a test with a small gap, and by 0.03 or less in four others.", "barrier_eV": 0.58, "each_run_with_its_scf": ["19.0 minutes on 32 vCPUs, with 23 GiB", "24.7 minutes on 32 vCPUs, with 23 GiB"]}, {"method": "RPA+ on HSE06's orbitals", "program": "dft", "how": "HSE06's value, plus the change from HSE06 to exact exchange with random-phase correlation and a local short-range correction, evaluated once on HSE06's orbitals. That is for the whole cell of 64 sites at 500 eV, without the cores' correlation, at the one k-point (½, ½, 0).", "known_error": "It missed 20 measured barriers in covalent semiconductors by 0.11 eV on average (at worst 0.77 too low). Other k-points moved its change by up to 0.05 eV in five hops in Si and Ge.", "barrier_eV": 0.61, "each_run_with_its_scf": ["34.0 minutes on 32 vCPUs, with 36 GiB", "33.9 minutes on 32 vCPUs, with 36 GiB"]}, {"method": "CCSD(T) embedded in RPA+", "program": "dft", "how": "The value in RPA+ on HSE06's orbitals, plus the change when coupled cluster with singles, doubles and perturbative triples replaces it for a region around the defect, in the same cell and at the same k-point. It keeps about 8 to 11 virtual natural orbitals for each occupied one, with an MP2 correction for more. The rest of the crystal stays in RPA+.", "known_error": "It missed 20 measured barriers in covalent semiconductors by 0.11 eV on average (at worst 0.73 too low). A larger region or more virtual orbitals moved it by up to 0.03 eV in five simple closed-shell hops.", "why_null": "It wasn't run, since a region of whole shells, with all the nearest neighbours of the atoms that change, would have over about 33 occupied orbitals, the limit that was set for these machines' memory.", "barrier_eV": null}], "structures": {"about": "r²SCAN's places in the smaller cell, in Å, of the atoms near the change, at the minimum and then at the saddle, where like atoms are paired by nearness. The saddle needn't lie beside the minimum, so the arrows needn't show a single hop, and an atom's periodic image may be nearer to the guest than the place that is shown.", "unit_cell_ang": [[5.678, 0.0, 0.0], [0.0, 5.678, 0.0], [0.0, 0.0, 5.678]], "supercell_ang": [[0.0, -11.356, 0.0], [-11.356, 0.0, 0.0], [0.0, 0.0, -11.356]], "atoms": ["Fe 0.00 0.00 0.00 → -0.51 0.48 -0.56", "As -2.77 -0.01 -0.01 → -2.83 -0.01 0.01", "Al -1.43 -1.51 -1.51 → -1.40 -1.59 -1.56", "Al 1.51 1.43 -1.50 → 1.57 1.41 -1.53", "As 0.01 2.78 -0.01 → 0.01 2.83 0.02", "As 0.02 -0.02 -2.87 → 0.03 -0.03 -2.96", "Al 1.51 -1.51 1.43 → 1.41 -1.41 1.39", "Al -1.51 1.51 1.51 → -1.46 1.48 1.60", "As 0.01 -0.01 2.78 → 0.01 -0.01 2.87", "As 0.02 -2.87 -0.02 → 0.03 -2.87 -0.03", "As 2.87 -0.02 -0.02 → 2.87 -0.03 -0.03"]}, "run_times": ["r²SCAN single point, in the DFT code, 2 runs (65 atoms): 72 to 102 s each on 16 vCPUs (AMD EPYC).", "HSE06 single point, in the DFT code, 2 runs (65 atoms): 487 to 592 s each on 16 vCPUs (AMD EPYC).", "HSE06 single point, in the DFT code (65 atoms): 361 s on 60 vCPUs (Intel Xeon).", "RPA+ single point on r²SCAN's orbitals, in the DFT code, 2 runs (65 atoms): 1,143 to 1,486 s each on 32 vCPUs (AMD EPYC).", "RPA+ single point on HSE06's orbitals, in the DFT code, 2 runs (65 atoms): 2,032 to 2,043 s each on 32 vCPUs (AMD EPYC)."]}